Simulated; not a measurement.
{"series": "Core-level shifts of P in β-Ga₂O₃", "what_changes": "its site, its partner and the charge", "about": "These values are gathered from the members' own records, and the series may have further members that aren't given here. A pair of members is compared in the methods that have both. The methods disagree on it if two put it in opposite orders, each by more than any stated margin, and it's otherwise too close to tell if one is within that margin. Signs are counted likewise. A percentage is null where the mean size is within the margin. Agreement between methods doesn't show that they're right.", "quantities": [{"quantity": "its P 2p shift, against the line of P_Ga(+2) in the same crystal, in eV", "methods_and_checks": ["Each is a ΔSCF shift in VASP, with a whole core hole, on r²SCAN's structure in a cell of 170 sites, and is positive for a higher binding energy. A small v is a vacancy. This method missed its lab check: r²SCAN's shifts of hosts' atoms were a mean 56% off those measured for the same bonds at surfaces, at interfaces and in films, mostly too large at charged defects and too small at neutral ones, and its shifts of guests were 89% off. That of Si–H in silicon had the wrong sign, and no metal's line was checked. In our tests on a few gas molecules, the frozen core of this PAW file for P made P 2p shifts about 8% larger than all-electron ΔSCF's in PySCF."], "members": [{"member": "P_O(+1)", "note": "The P has 1 O at 1.74 Å and 3 Ga at 2.22 to 2.24 Å. The site of O that holds P is of kind 2 of 3, which has 3 Ga at 1.84 to 1.94 Å in the perfect crystal.", "r²SCAN": -4.55, "HSE06": -4.54, "PBEsol": -4.09}, {"member": "P_O(-1)", "note": "The P has 5 Ga at 2.19 to 2.72 Å and 4 O at 2.82 Å. The site of O that holds P is of kind 3 of 3, which has 3 Ga at 1.84 to 1.94 Å in the perfect crystal.", "r²SCAN": -7.98, "HSE06": -8.07, "PBEsol": -7.25}], "agreement": {"margin": 0.1, "all methods": {"on_each_member's_sign": {"agree": 2, "disagree": 0}, "on_each_pair's_order": {"agree": 1, "disagree": 0}}, "HSE06 against r²SCAN": {"on_each_member's_sign": {"agree": 2, "disagree": 0}, "on_each_pair's_order": {"agree": 1, "disagree": 0}, "mean_difference": -0.04, "mean_absolute_difference_as_percent_of_the_mean_size": 0.8, "mean_absolute_difference_in_changes_between_members_as_percent_of_their_mean_size": 2.9}, "PBEsol against r²SCAN": {"on_each_member's_sign": {"agree": 2, "disagree": 0}, "on_each_pair's_order": {"agree": 1, "disagree": 0}, "mean_difference": 0.595, "mean_absolute_difference_as_percent_of_the_mean_size": 9.5, "mean_absolute_difference_in_changes_between_members_as_percent_of_their_mean_size": 7.9}}}]}